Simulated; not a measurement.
{"material": "P4₂/mnm CoGa₃(001) on P4/nmm BiOCl(001)", "family": "metals on semiconductors and insulators", "design": {"substrate": "BiOCl", "film": "CoGa3", "fit": 1}, "method": "One abrupt interface between two stoichiometric slabs in vacuum, at 0 K, with the film strained to the substrate. Indices are on the axes of each space group's standard setting. Each crystal was relaxed beforehand in r²SCAN+rVV10 in VASP. The learned potential PET-MAD ranked its faces and endings, and with D3 chose the arrangement, and but for magnetic metals and some other magnets set the film's thinning and inner displacements and each slab's far face, which DFT holds as they are. r²SCAN+rVV10 in our DFT code (PAW, 480 eV, dipole correction) relaxed up to 6 Å on each side of the interface, and the same atoms of each slab alone, for up to three pairs of endings. The values are those of the pair with the highest work of separation less the cost of its two cuts, which is the potential's less what the bare slabs gain in DFT. Band edges are those of the unstrained bulk crystals in HSE06, plus any spin–orbit shift, lined up by the atoms' potentials in each slab's middle, and followed to the interface along any field there. The spin–orbit shifts of BiOCl are HSE06's own, on that build. They're how far the whole zone's edges move, against the mean potential, when the coupling is turned on.", "check_against_measurements": {"summary": "The barriers were compared with published measurements on 249 pairs, whatever face was measured and with a pair's two barriers related by its measured gap, and were 0.45 eV off for electrons and 0.53 for holes (root mean square), with the largest misses on wide gaps. Their differences between two substrates under one metal beat predicting none, though for electrons only narrowly without the gaps of over 5 eV, but those between two metals on one substrate didn't: they were 0.44 eV off against 0.38, though 70% of those measured at 0.2 eV or more had the right sign. The works were compared with those of 62 pairs, mostly from liquid drops on ceramics or glass and then raised by 28% (the median by which the solid metals' calculated surface energies exceed their liquids' measured surface tensions), and were 0.76 J/m² too high on average, most of all on nitrides, SiC and diamond, and their differences were worse than predicting none (1.04 against 0.54 J/m²). The dipole is unchecked. Where two metals' barriers were calculated to differ by 0.65 eV or more, the measured difference was typically a third of that, so a ranking of metals is the calculation's, and may not hold in real contacts. The 25 electron barriers that were calculated at 0.6 eV or less, with 1.5 eV or more for holes, were 0.5 eV too low on average. About a fifth of the library was added after this comparison: most of its magnets, ordered alloys and semimetals, every crystal of over 24 atoms, and those with Pr, Nd or a noble gas. Eleven electron barriers with those metals, seven of them Cr's, were then 0.77 eV off, or 0.43 without Cr on BN, which was 2.2 eV too low. Three more were stopped unfinished.", "properties": {"electron barrier": {"bar": "missed, with an error in a change of substrate of 0.63 eV, against a bar of 0.40 and 1.31 for predicting no change", "least_change_taken_as_resolved": "0.65 eV"}, "hole barrier": {"bar": "missed, with an error in a change of substrate of 0.80 eV, against a bar of 0.40 and 1.71 for predicting no change", "least_change_taken_as_resolved": "0.8 eV"}}, "failed": {"a barrier's change between two metals on one substrate": "an error of 0.44 eV, against a bar of 0.40 and 0.38 for predicting no change", "work of separation": "an error in a change of 1.04 J/m², against a bar of 0.45 and 0.54 for predicting no change"}}, "known_limit": "Against measurements of liquid metals on crystals with a gap, this method's works of separation did worse than predicting no change. They are those of ideal, clean faces, and can be many times the measured ones, above all on diamond, SiC and nitrides.", "warnings": ["Nothing tests how far the two crystals would react in time, or whether this interface could be grown. Other faces, endings or oxygen contents can give very different values."], "caution": "Some of these results are doubtful; see the notes after them.", "substrate": {"formula": "BiOCl", "space_group": "P4/nmm", "lattice_lengths_A": [3.893, 3.893, 7.352], "face": "(001)", "cells_in_the_ending": 1, "outer_planes_before_relaxing": "Cl, Bi at 1.3 Å, O₂ at 2.6 Å", "on_the_relaxed_bare_face": "each element's outermost atom lies at a depth of 0.0 Å for Cl, 1.4 Å for Bi and 2.6 Å for O", "hse06_gap_eV": 3.24, "r2scan_rvv10_gap_without_spin_orbit_coupling_eV": 3.0, "spin_orbit_coupling_included": true, "bare_ionisation_energy_eV": 8.23, "bare_electron_affinity_eV": 4.99}, "film": {"formula": "CoGa3", "space_group": "P4_2/mnm", "lattice_lengths_A": [6.161, 6.161, 6.355], "face": "(001)", "cells_in_the_ending": 1, "outer_planes_before_relaxing": "Ga₄, Co₂Ga₂ at 1.6 Å", "on_the_relaxed_bare_face": "each element's outermost atom lies at a depth of 0.0 Å for Ga and 1.6 Å for Co", "note": "The lattice lengths are the unstrained crystal's, and the bare levels the strained film's.", "bare_work_function_eV": 4.3}, "fit": "2 cells of CoGa₃(001) on 5 of BiOCl(001), with [1-10] along [120], in 75.8 Å² and 154 atoms; the film is strained by −0.1% and −0.1% in the plane and +0.3% along its normal", "values": {"electron_barrier_eV": null, "hole_barrier_eV": null, "work_of_separation_J_per_m2": 0.37, "shortest_distance_across_A": 2.79, "interface_dipole_eV": null}, "standard_errors": {"electron_barrier_eV": null, "hole_barrier_eV": null, "interface_dipole_eV": null}, "definitions": {"electron_barrier_eV": "The substrate's conduction edge less the Fermi level.", "hole_barrier_eV": "The Fermi level less the substrate's valence edge.", "work_of_separation_J_per_m2": "The energy to part the interface into two relaxed slabs, with the film still strained.", "shortest_distance_across_A": "The shortest distance between an atom of the substrate and one of the film.", "interface_dipole_eV": "How far joining raises the film's levels against the substrate's, from where a common vacuum level puts them.", "standard_errors": "Rough allowances for tied endings, a field in a slab, charge in r²SCAN's bands or a semimetal's gap on the k-mesh. They aren't statistical, and leave out the method's own error."}, "search": ["the learned potential PET-MAD, with D3's dispersion, relaxed 32 placings of 3 pairs of endings, and has a work of separation of 0.52 J/m² for this one", "BiOCl ends, before relaxing and in one cell of its face, in Cl, Bi at 1.3 Å, O₂ at 2.6 Å", "CoGa₃ ends, before relaxing and in one cell of its face, in Ga₄, Co₂Ga₂ at 1.6 Å"], "other_endings": null, "bonding": "shortest distance across 2.79 Å (Ga–Cl, the film's atom first); contacts within 1.17 times their covalent radii and 0.7 Å of both atoms' shortest: none", "structure": {"cell_A": [[3.893, 7.786, 0.0], [-7.786, 3.893, 0.0], [0.0, 0.0, 48.0]], "symbols": "Cl Bi O O Bi Cl Cl Bi O O Bi Cl Cl Bi O O Bi Cl Cl Bi O O Bi Cl Cl Bi O O Bi Cl Cl Bi O O Bi Cl Cl Bi O O Bi Cl Cl Bi O O Bi Cl Cl Bi O O Bi Cl Cl Bi O O Bi Cl Cl Bi O O Bi Cl Cl Bi O O Bi Cl Cl Bi O O Bi Cl Cl Bi O O Bi Cl Cl Bi O O Bi Cl Co Co Ga Ga Ga Ga Ga Ga Co Co Ga Ga Ga Ga Ga Ga Co Co Ga Ga Ga Ga Ga Ga Co Co Ga Ga Ga Ga Ga Ga Co Co Ga Ga Ga Ga Ga Ga Co Co Ga Ga Ga Ga Ga Ga Co Co Ga Ga Ga Ga Ga Ga Co Co Ga Ga Ga Ga Ga Ga", "substrate_atoms": 90, "positions_from_the_learned_potential_A": [[-1.95, 3.9, 7.05], [-3.9, 5.84, 8.42], [-3.89, 3.9, 9.68], [-1.95, 5.84, 9.68], [-1.95, 3.9, 10.93], [-3.89, 5.84, 12.27], [-1.95, 3.89, 14.44], [-3.89, 5.84, 15.77], [-3.89, 3.89, 17.03], [-1.95, 5.84, 17.03], [-1.95, 3.89, 18.29], [-3.89, 5.84, 19.62], [-1.95, 3.89, 21.79], [-3.9, 5.85, 23.04], [-3.89, 3.9, 24.32], [-1.95, 5.85, 24.32], [-1.94, 3.9, 25.53], [-3.86, 5.81, 27.01], [-1.95, 7.79, 7.05], [-3.9, 9.73, 8.42], [-3.89, 7.79, 9.68], [-1.95, 9.73, 9.68], [-1.95, 7.79, 10.93], [-3.89, 9.73, 12.27], [-1.95, 7.79, 14.44], [-3.89, 9.73, 15.77], [-3.89, 7.79, 17.03], [-1.95, 9.73, 17.03], [-1.95, 7.79, 18.29], [-3.89, 9.73, 19.62], [-1.95, 7.79, 21.79], [-3.9, 9.73, 23.04], [-3.89, 7.79, 24.34], [-1.94, 9.73, 24.33], [-1.93, 7.78, 25.52], [-3.91, 9.73, 27.0], [-5.84, 3.9, 7.05], [-0.0, 1.95, 8.42], [-0.0, 0.0, 9.68], [-5.84, 5.84, 9.68], [-5.84, 3.9, 10.93], [-0.0, 1.95, 12.27], [-5.84, 3.89, 14.44], [-0.0, 1.95, 15.77], [0.0, 0.0, 17.03], [-5.84, 5.84, 17.03], [-5.84, 3.89, 18.29], [-0.0, 1.95, 19.62], [-5.84, 3.89, 21.79], [-0.0, 1.94, 23.04], [3.89, 7.78, 24.34], [-5.84, 5.84, 24.34], [-5.83, 3.88, 25.53], [0.02, 1.93, 27.04], [1.95, 3.9, 7.05], [-0.0, 5.84, 8.42], [-0.0, 3.9, 9.68], [1.94, 5.84, 9.68], [1.94, 3.9, 10.93], [-0.0, 5.84, 12.27], [1.95, 3.89, 14.44], [-0.0, 5.84, 15.77], [-0.0, 3.89, 17.03], [1.95, 5.84, 17.03], [1.95, 3.89, 18.29], [-0.0, 5.84, 19.62], [1.95, 3.89, 21.79], [-0.01, 5.83, 23.02], [0.0, 3.89, 24.32], [1.94, 5.84, 24.33], [1.93, 3.91, 25.53], [-0.0, 5.83, 26.96], [1.95, 7.79, 7.05], [-0.0, 9.73, 8.42], [-0.0, 7.79, 9.68], [-1.95, 1.95, 9.68], [1.94, 7.79, 10.93], [-0.0, 9.73, 12.27], [1.95, 7.79, 14.44], [-0.0, 9.73, 15.77], [-0.0, 7.79, 17.03], [-1.95, 1.95, 17.03], [1.95, 7.79, 18.29], [-0.0, 9.73, 19.62], [1.95, 7.79, 21.79], [-3.89, 1.96, 23.03], [-0.0, 7.79, 24.32], [-1.94, 1.94, 24.33], [1.92, 7.77, 25.53], [-3.89, 2.03, 26.98], [-2.06, 9.72, 40.57], [0.25, 8.56, 40.57], [-1.88, 2.32, 40.95], [0.07, 6.22, 40.95], [0.4, 2.02, 39.24], [1.68, 4.58, 39.25], [-3.62, 10.49, 39.11], [1.8, 7.78, 39.11], [2.39, 5.99, 37.51], [-0.31, 0.6, 37.51], [-1.88, 2.32, 37.59], [0.07, 6.21, 37.59], [1.8, 7.79, 35.98], [-3.62, 10.49, 35.97], [1.63, 4.48, 35.9], [0.45, 2.11, 35.9], [-2.12, 9.75, 34.35], [0.31, 8.52, 34.35], [-1.9, 2.32, 34.33], [0.09, 6.2, 34.32], [0.37, 2.12, 32.82], [1.73, 4.45, 32.83], [-3.55, 10.58, 32.66], [1.73, 7.75, 32.63], [2.54, 5.91, 31.18], [-0.46, 0.73, 31.11], [-2.34, 2.17, 30.95], [0.2, 5.78, 31.0], [1.68, 7.6, 29.68], [-3.5, 10.66, 29.68], [2.0, 4.01, 29.85], [-0.03, 2.6, 29.63], [-0.11, 3.88, 40.57], [-5.59, 6.61, 40.57], [-3.82, 8.16, 40.95], [-5.77, 4.27, 40.95], [-1.54, 7.86, 39.24], [-4.15, 2.64, 39.25], [-1.67, 4.65, 39.11], [-4.04, 5.84, 39.11], [-3.45, 4.04, 37.51], [-2.25, 6.44, 37.51], [-3.83, 8.16, 37.59], [-5.77, 4.27, 37.59], [-4.04, 5.84, 35.98], [-1.68, 4.65, 35.97], [-4.21, 2.53, 35.9], [-1.49, 7.95, 35.9], [-0.17, 3.89, 34.35], [-5.53, 6.59, 34.36], [-3.81, 8.17, 34.33], [-5.78, 4.29, 34.34], [-1.46, 7.88, 32.85], [-4.28, 2.6, 32.82], [-1.68, 4.54, 32.64], [-4.02, 5.91, 32.68], [-3.63, 4.12, 31.14], [-2.09, 6.37, 31.14], [-3.41, 8.32, 30.95], [-5.92, 4.74, 30.94], [-4.0, 6.07, 29.72], [-1.75, 4.46, 29.68], [-4.86, 2.6, 29.77], [-0.83, 7.95, 29.92]], "relaxed_positions_A": [[-1.95, 3.9, 7.05], [-3.9, 5.84, 8.42], [-3.89, 3.9, 9.68], [-1.95, 5.84, 9.68], [-1.95, 3.9, 10.93], [-3.89, 5.84, 12.27], [-1.95, 3.89, 14.44], [-3.89, 5.84, 15.77], [-3.89, 3.89, 17.03], [-1.95, 5.84, 17.03], [-1.95, 3.89, 18.29], [-3.89, 5.84, 19.62], [-1.95, 3.89, 21.79], [-3.89, 5.83, 23.11], [-3.89, 3.9, 24.37], [-1.95, 5.84, 24.37], [-1.94, 3.89, 25.63], [-3.87, 5.82, 27.02], [-1.95, 7.79, 7.05], [-3.9, 9.73, 8.42], [-3.89, 7.79, 9.68], [-1.95, 9.73, 9.68], [-1.95, 7.79, 10.93], [-3.89, 9.73, 12.27], [-1.95, 7.79, 14.44], [-3.89, 9.73, 15.77], [-3.89, 7.79, 17.03], [-1.95, 9.73, 17.03], [-1.95, 7.79, 18.29], [-3.89, 9.73, 19.62], [-1.95, 7.79, 21.79], [-3.9, 9.73, 23.12], [-3.88, 7.77, 24.37], [-1.94, 9.72, 24.37], [-1.94, 7.78, 25.59], [-3.89, 9.66, 26.95], [-5.84, 3.9, 7.05], [-0.0, 1.95, 8.42], [-0.0, 0.0, 9.68], [-5.84, 5.84, 9.68], [-5.84, 3.9, 10.93], [0.0, 1.95, 12.27], [-5.84, 3.89, 14.44], [0.0, 1.95, 15.77], [0.0, 0.0, 17.03], [-5.84, 5.84, 17.03], [-5.84, 3.89, 18.29], [0.0, 1.95, 19.62], [-5.84, 3.89, 21.79], [-0.01, 1.93, 23.13], [3.9, 7.77, 24.39], [-5.84, 5.83, 24.37], [-5.83, 3.88, 25.6], [0.02, 1.91, 27.01], [1.95, 3.9, 7.05], [-0.0, 5.84, 8.42], [-0.0, 3.9, 9.68], [1.94, 5.84, 9.68], [1.94, 3.9, 10.93], [0.0, 5.84, 12.27], [1.95, 3.89, 14.44], [0.0, 5.84, 15.77], [0.0, 3.89, 17.03], [1.95, 5.84, 17.03], [1.95, 3.89, 18.29], [0.0, 5.84, 19.62], [1.95, 3.89, 21.79], [0.01, 5.83, 23.13], [0.0, 3.88, 24.37], [1.95, 5.83, 24.38], [1.94, 3.89, 25.61], [0.01, 5.81, 26.95], [1.95, 7.79, 7.05], [-0.0, 9.73, 8.42], [-0.0, 7.79, 9.68], [-1.95, 1.95, 9.68], [1.94, 7.79, 10.93], [0.0, 9.73, 12.27], [1.95, 7.79, 14.44], [0.0, 9.73, 15.77], [0.0, 7.79, 17.03], [-1.95, 1.95, 17.03], [1.95, 7.79, 18.29], [0.0, 9.73, 19.62], [1.95, 7.79, 21.79], [-3.87, 1.94, 23.13], [0.0, 7.78, 24.38], [-1.94, 1.94, 24.39], [1.94, 7.77, 25.68], [-3.87, 2.02, 26.95], [-2.07, 9.73, 40.61], [0.24, 8.57, 40.61], [-1.89, 2.33, 40.99], [0.06, 6.23, 40.99], [0.39, 2.03, 39.29], [1.67, 4.59, 39.29], [-3.63, 10.5, 39.15], [1.79, 7.8, 39.15], [2.37, 6.0, 37.55], [-0.32, 0.62, 37.55], [-1.89, 2.33, 37.63], [0.05, 6.22, 37.63], [1.79, 7.8, 36.02], [-3.63, 10.51, 36.01], [1.62, 4.49, 35.94], [0.44, 2.13, 35.94], [-2.15, 9.77, 34.39], [0.31, 8.52, 34.38], [-1.92, 2.34, 34.31], [0.09, 6.21, 34.32], [0.36, 2.17, 32.86], [1.72, 4.45, 32.83], [-3.59, 10.58, 32.68], [1.69, 7.75, 32.59], [2.54, 5.89, 31.16], [-0.46, 0.8, 31.18], [-2.38, 2.15, 30.95], [0.22, 5.79, 30.93], [1.76, 7.59, 29.48], [-3.55, 10.76, 29.7], [2.0, 4.0, 29.81], [-0.06, 2.67, 29.71], [-0.13, 3.89, 40.61], [-5.6, 6.62, 40.61], [-3.84, 8.17, 40.99], [-5.78, 4.28, 40.99], [-1.56, 7.87, 39.29], [-4.17, 2.65, 39.29], [-1.68, 4.66, 39.15], [-4.05, 5.85, 39.15], [-3.47, 4.06, 37.55], [-2.26, 6.46, 37.55], [-3.84, 8.17, 37.63], [-5.79, 4.28, 37.63], [-4.05, 5.85, 36.02], [-1.69, 4.67, 36.01], [-4.22, 2.54, 35.94], [-1.51, 7.96, 35.94], [-0.2, 3.92, 34.38], [-5.52, 6.59, 34.4], [-3.82, 8.18, 34.34], [-5.78, 4.29, 34.35], [-1.46, 7.91, 32.86], [-4.32, 2.58, 32.84], [-1.65, 4.56, 32.62], [-3.99, 5.89, 32.73], [-3.68, 4.1, 31.17], [-2.07, 6.41, 31.14], [-3.39, 8.36, 30.95], [-5.93, 4.78, 31.02], [-3.99, 6.08, 29.79], [-1.85, 4.47, 29.63], [-4.94, 2.62, 29.78], [-0.75, 7.99, 29.93]], "largest_force_eV_per_A": 0.054}, "notes_on_the_results": {"warnings": ["The Fermi level has reached r²SCAN's own conduction band, whose carriers hold it back, so the barriers are less sure. The edges are read just behind the relaxed atoms.", "The comparison with measurements had no search of the whole zone, and took every spin–orbit shift from r²SCAN, so it doesn't test how the edges of BiOCl are found here."], "why_null": "Values of electron_barrier_eV, hole_barrier_eV, interface_dipole_eV and other_endings that aren't known to be sound are left out."}, "run_times": ["structure search with the learned potential PET-MAD and D3 (154 atoms): 410 s on 16 vCPUs (AMD EPYC).", "r²SCAN+rVV10 potentials and edges of a bulk crystal in our DFT code (6 atoms): 4 s on 16 vCPUs (AMD EPYC).", "HSE06 band edges of a bulk crystal in our DFT code (6 atoms): 6 s on 16 vCPUs (AMD EPYC).", "r²SCAN+rVV10 relaxation of a slab in our DFT code, 7 runs (64 to 154 atoms): 54 to 622 s each on 16 vCPUs (AMD EPYC).", "r²SCAN+rVV10 single point of a slab in our DFT code, 3 runs (154 atoms): 223 to 330 s each on 60 vCPUs (Intel Xeon).", "r²SCAN+rVV10 single point of a slab in our DFT code, 4 runs (64 to 90 atoms): 76 to 99 s each on 16 vCPUs (AMD EPYC).", "HSE06 band edges of BiOCl, at listed points and over the zone, in our DFT code (6 atoms): 12 s on 16 vCPUs (AMD EPYC).", "HSE06 band edges of BiOCl over the zone, without and with spin–orbit coupling, each started from r²SCAN, in our DFT code (6 atoms): 32 s on 16 vCPUs (Intel Xeon)."]}